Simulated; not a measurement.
{"material": "Pnma Sr₂Si(001) on Pnnm InS(100)", "family": "junctions of semiconductors and insulators", "design": {"substrate": "InS", "film": "Sr2Si", "fit": 1}, "method": "One abrupt interface between two stoichiometric slabs in vacuum, at 0 K, with the film strained to the substrate. Indices are on the axes of each space group's standard setting. Each crystal was relaxed beforehand in r²SCAN+rVV10 in VASP. The learned potential PET-MAD ranked its faces and endings, and with D3 chose the arrangement, and but for magnetic metals and some other magnets set the film's thinning and inner displacements and each slab's far face, which DFT holds as they are. r²SCAN+rVV10 in our DFT code (PAW, 480 eV, dipole correction) relaxed up to 6 Å on each side of the interface, and the same atoms of each slab alone, for up to three pairs of endings. The values are those of the pair with the highest work of separation less the cost of its two cuts, which is the potential's less what the bare slabs gain in DFT. Band edges are those of the unstrained bulk crystals in HSE06, plus any spin–orbit shift from r²SCAN in VASP, lined up by the atoms' potentials in each slab's middle, and followed to the interface along any field there.", "check_against_measurements": {"summary": "The valence offsets were compared with published measurements on 103 pairs, whatever face was measured, and the conduction offsets on 40, many of them derived from measured gaps. They were 0.91 and 0.93 eV off (root mean square). Half of the valence offsets were within 0.38 eV, but 19 missed by over 1 eV, and the worst by 3.9 eV. Sorted afterwards, those with a face that is said to be made neutral by a partly filled plane, or with a warning of a field, did no better than predicting no change, and those with a gap of over 6 eV were about 1.2 eV off. The work and the dipole are unchecked. About a fifth of the library was added after this comparison: most of its magnets, ordered alloys and semimetals, every crystal of over 24 atoms, and those with Pr, Nd or a noble gas.", "properties": {"valence offset": {"bar": "missed, with a mean error in a change of 0.92 eV, against a bar of 0.35 and 1.76 for predicting no change", "least_change_taken_as_resolved": "0.95 eV"}, "conduction offset": {"bar": "missed, with a mean error in a change of 0.70 eV, against a bar of 0.35 and 1.42 for predicting no change", "least_change_taken_as_resolved": "0.95 eV"}}}, "warnings": ["Nothing tests how far the two crystals would react in time, or whether this interface could be grown. Other faces, endings or oxygen contents can give very different values."], "caution": "Some of these results are doubtful; see the notes after them.", "substrate": {"formula": "InS", "space_group": "Pnnm", "lattice_lengths_A": [4.488, 10.7, 3.954], "face": "(100)", "cells_in_the_ending": 1, "outer_planes_before_relaxing": "S, In at 1.6 Å, S at 2.2 Å, In at 2.7 Å (the cut goes through a plane of S₂, and leaves it partly filled, with S)", "on_the_relaxed_bare_face": "each element's outermost atom lies at a depth of 0.0 Å for S and 1.3 Å for In", "hse06_gap_eV": 1.89, "r2scan_rvv10_gap_without_spin_orbit_coupling_eV": 1.48, "spin_orbit_coupling_included": true, "bare_ionisation_energy_eV": 7.32, "bare_electron_affinity_eV": 5.44}, "film": {"formula": "Sr2Si", "space_group": "Pnma", "lattice_lengths_A": [8.091, 5.12, 9.56], "face": "(001)", "cells_in_the_ending": 1, "outer_planes_before_relaxing": "Sr, SrSi at 0.8 Å, SrSi at 2.5 Å", "on_the_relaxed_bare_face": "each element's outermost atom lies at a depth of 0.0 Å for Sr and 0.8 Å for Si", "note": "The lattice lengths are the unstrained crystal's, and the bare levels the strained film's.", "hse06_gap_eV": 0.79, "r2scan_rvv10_gap_without_spin_orbit_coupling_eV": 0.59, "spin_orbit_coupling_included": true, "bare_ionisation_energy_eV": 2.77, "bare_electron_affinity_eV": 1.98}, "fit": "2 cells of Sr₂Si(001) on 2 of InS(100), with [100] along [001], in 84.6 Å² and 140 atoms; the film is strained by +4.5% and −2.2% in the plane and −0.8% along its normal", "values": {"valence_offset_eV": 1.34, "conduction_offset_eV": 0.25, "work_of_separation_J_per_m2": 1.24, "shortest_distance_across_A": 2.26, "interface_dipole_eV": -3.2, "alignment": "staggered (type II), with the lower conduction edge in InS and the higher valence edge in Sr₂Si"}, "standard_errors": {}, "definitions": {"valence_offset_eV": "The film's valence edge less the substrate's.", "conduction_offset_eV": "The film's conduction edge less the substrate's.", "work_of_separation_J_per_m2": "The energy to part the interface into two relaxed slabs, with the film still strained.", "shortest_distance_across_A": "The shortest distance between an atom of the substrate and one of the film.", "interface_dipole_eV": "How far joining raises the film's levels against the substrate's, from where a common vacuum level puts them."}, "search": ["the learned potential PET-MAD, with D3's dispersion, relaxed 32 placings, and has a work of separation of 1.30 J/m² for this one", "InS ends, before relaxing and in one cell of its face, in S, In at 1.6 Å, S at 2.2 Å, In at 2.7 Å (the cut goes through a plane of S₂, and leaves it partly filled, with S)", "Sr₂Si ends, before relaxing and in one cell of its face, in Sr, SrSi at 0.8 Å, SrSi at 2.5 Å"], "other_endings": [], "bonding": "shortest distance across 2.26 Å (Si–S, the film's atom first); contacts within 1.17 times their covalent radii and 0.7 Å of both atoms' shortest: Si–S 1.2 per nm² at 2.26 Å, Sr–S 7.1 per nm² at 2.89–3.07 Å, Sr–In 1.2 per nm² at 3.40 Å", "structure": {"cell_A": [[7.909, 0.0, 0.0], [0.0, 10.7, 0.0], [0.0, 0.0, 61.44]], "symbols": "S In S In In S S In In S S In In S S In In S S In In S S In In S S In In S S In In S S In In S In S S In S In In S S In In S S In In S S In In S S In In S S In In S S In In S S In In S S In In S In S Sr Si Sr Sr Si Sr Sr Si Sr Sr Si Sr Sr Si Sr Sr Si Sr Sr Si Sr Sr Si Sr Sr Si Sr Sr Si Sr Sr Si Sr Sr Si Sr Sr Si Sr Sr Si Sr Sr Si Sr Sr Si Sr Sr Si Sr Sr Si Sr Sr Si Sr Sr Si Sr", "substrate_atoms": 80, "positions_from_the_learned_potential_A": [[0.0, 6.6, 6.82], [1.98, 6.92, 8.15], [1.98, 9.19, 9.3], [1.97, 4.71, 10.02], [0.0, 9.35, 10.86], [7.9, 3.4, 11.02], [0.01, 6.92, 11.68], [7.91, 1.15, 12.16], [1.98, 6.64, 13.29], [1.98, 1.64, 13.72], [1.98, 9.06, 13.89], [1.98, 4.07, 14.37], [0.0, 9.42, 15.49], [0.0, 3.71, 15.96], [0.0, 6.99, 16.13], [0.0, 1.28, 16.61], [1.98, 6.62, 17.73], [1.98, 1.64, 18.21], [1.98, 9.06, 18.38], [1.98, 4.07, 18.85], [0.0, 9.42, 19.98], [0.0, 3.71, 20.45], [0.0, 6.99, 20.62], [0.0, 1.28, 21.1], [1.98, 6.62, 22.22], [1.98, 1.64, 22.7], [1.98, 9.06, 22.87], [1.98, 4.07, 23.34], [0.0, 9.42, 24.46], [0.01, 3.74, 24.94], [0.02, 6.98, 25.07], [0.02, 1.3, 25.53], [1.96, 6.66, 26.68], [1.94, 1.67, 27.24], [1.96, 8.88, 27.74], [2.0, 4.14, 27.88], [0.0, 8.69, 29.57], [0.05, 3.82, 29.61], [0.22, 1.0, 29.38], [2.0, 1.0, 31.29], [3.96, 6.6, 6.82], [5.94, 6.92, 8.15], [5.94, 9.19, 9.3], [5.93, 4.71, 10.02], [3.96, 9.35, 10.86], [3.95, 3.4, 11.02], [3.96, 6.92, 11.68], [3.95, 1.15, 12.16], [5.94, 6.64, 13.29], [5.93, 1.64, 13.72], [5.93, 9.06, 13.89], [5.93, 4.07, 14.37], [3.95, 9.42, 15.49], [3.95, 3.71, 15.96], [3.95, 6.99, 16.13], [3.95, 1.28, 16.61], [5.93, 6.62, 17.73], [5.93, 1.64, 18.21], [5.93, 9.06, 18.38], [5.93, 4.07, 18.85], [3.95, 9.42, 19.98], [3.95, 3.71, 20.45], [3.95, 6.99, 20.62], [3.95, 1.28, 21.1], [5.93, 6.62, 22.22], [5.93, 1.64, 22.7], [5.93, 9.06, 22.87], [5.93, 4.07, 23.34], [3.95, 9.42, 24.46], [3.94, 3.73, 24.96], [3.96, 6.99, 25.12], [3.97, 1.29, 25.6], [5.97, 6.56, 26.62], [5.97, 1.65, 27.15], [6.0, 8.76, 27.76], [6.01, 4.08, 27.88], [4.04, 8.71, 29.46], [3.99, 3.87, 29.42], [4.4, 1.07, 29.92], [5.41, 2.31, 32.19], [2.3, 0.97, 54.62], [0.7, 3.64, 53.82], [5.53, 3.65, 53.99], [7.7, 0.97, 52.25], [4.53, 0.97, 52.26], [2.59, 3.65, 51.4], [6.48, 3.63, 50.0], [0.61, 0.93, 49.22], [3.81, 0.97, 49.08], [1.35, 3.61, 47.55], [4.55, 3.64, 47.41], [6.65, 0.93, 46.63], [2.69, 0.94, 45.26], [0.6, 3.64, 44.48], [5.31, 3.61, 44.34], [7.77, 0.96, 42.8], [4.57, 0.94, 42.66], [2.47, 3.65, 41.89], [6.42, 3.64, 40.52], [0.61, 0.93, 39.74], [3.81, 0.97, 39.6], [1.35, 3.61, 38.06], [4.55, 3.64, 37.92], [6.6, 0.86, 36.98], [2.63, 0.93, 35.87], [0.52, 3.7, 34.92], [5.19, 3.68, 34.91], [7.8, 1.04, 33.24], [4.67, 0.82, 33.69], [2.75, 3.71, 32.11], [2.3, 6.32, 54.62], [0.7, 8.99, 53.82], [5.53, 9.0, 53.99], [7.7, 6.32, 52.25], [4.53, 6.32, 52.26], [2.59, 9.0, 51.4], [6.48, 8.98, 50.0], [0.61, 6.28, 49.22], [3.81, 6.32, 49.08], [1.35, 8.96, 47.55], [4.55, 8.99, 47.41], [6.65, 6.28, 46.63], [2.69, 6.29, 45.26], [0.6, 8.99, 44.48], [5.31, 8.96, 44.34], [7.77, 6.32, 42.8], [4.57, 6.29, 42.66], [2.47, 9.0, 41.89], [6.42, 8.99, 40.52], [0.61, 6.28, 39.74], [3.81, 6.32, 39.6], [1.35, 8.96, 38.06], [4.55, 8.99, 37.92], [6.57, 6.26, 37.09], [2.26, 6.36, 35.46], [0.65, 9.18, 35.08], [5.51, 8.75, 34.68], [6.92, 5.27, 32.09], [4.29, 6.3, 33.26], [2.52, 8.97, 32.4]], "relaxed_positions_A": [[0.0, 6.6, 6.82], [1.98, 6.92, 8.15], [1.98, 9.19, 9.3], [1.97, 4.71, 10.02], [0.0, 9.35, 10.86], [7.9, 3.4, 11.02], [0.01, 6.92, 11.68], [7.91, 1.15, 12.16], [1.98, 6.64, 13.29], [1.98, 1.64, 13.72], [1.98, 9.06, 13.89], [1.98, 4.07, 14.37], [0.0, 9.42, 15.49], [0.0, 3.71, 15.96], [0.0, 6.99, 16.13], [0.0, 1.28, 16.61], [1.98, 6.62, 17.73], [1.98, 1.64, 18.21], [1.98, 9.06, 18.38], [1.98, 4.07, 18.85], [0.0, 9.42, 19.98], [0.0, 3.71, 20.45], [0.0, 6.99, 20.62], [0.0, 1.28, 21.1], [1.98, 6.62, 22.22], [1.98, 1.64, 22.7], [1.98, 9.06, 22.87], [1.98, 4.07, 23.34], [0.0, 9.42, 24.46], [0.01, 3.72, 24.92], [0.03, 6.97, 25.02], [0.01, 1.28, 25.55], [1.98, 6.67, 26.65], [1.94, 1.68, 27.23], [1.99, 8.95, 27.61], [2.03, 4.17, 27.88], [0.03, 8.63, 29.46], [0.06, 3.78, 29.54], [0.2, 0.96, 29.41], [2.03, 1.02, 31.28], [3.96, 6.6, 6.82], [5.94, 6.92, 8.15], [5.94, 9.19, 9.3], [5.93, 4.71, 10.02], [3.96, 9.35, 10.86], [3.95, 3.4, 11.02], [3.96, 6.92, 11.68], [3.95, 1.15, 12.16], [5.94, 6.64, 13.29], [5.93, 1.64, 13.72], [5.93, 9.06, 13.89], [5.93, 4.07, 14.37], [3.95, 9.42, 15.49], [3.95, 3.71, 15.96], [3.95, 6.99, 16.13], [3.95, 1.28, 16.61], [5.93, 6.62, 17.73], [5.93, 1.64, 18.21], [5.93, 9.06, 18.38], [5.93, 4.07, 18.85], [3.95, 9.42, 19.98], [3.95, 3.71, 20.45], [3.95, 6.99, 20.62], [3.95, 1.28, 21.1], [5.93, 6.62, 22.22], [5.93, 1.64, 22.7], [5.93, 9.06, 22.87], [5.93, 4.07, 23.34], [3.95, 9.42, 24.46], [3.94, 3.7, 24.94], [3.97, 6.97, 25.06], [3.96, 1.26, 25.64], [5.97, 6.59, 26.6], [5.97, 1.67, 27.14], [6.02, 8.83, 27.63], [6.0, 4.11, 27.85], [4.06, 8.69, 29.37], [4.02, 3.85, 29.41], [4.45, 1.02, 30.02], [5.35, 2.37, 32.25], [2.25, 1.01, 54.63], [0.66, 3.68, 53.83], [5.49, 3.69, 54.0], [7.65, 1.01, 52.26], [4.49, 1.02, 52.26], [2.55, 3.7, 51.41], [6.44, 3.67, 50.01], [0.57, 0.98, 49.23], [3.77, 1.01, 49.09], [1.31, 3.66, 47.55], [4.51, 3.68, 47.41], [6.61, 0.98, 46.64], [2.65, 0.98, 45.27], [0.55, 3.68, 44.49], [5.27, 3.66, 44.35], [7.73, 1.01, 42.81], [4.53, 0.99, 42.67], [2.43, 3.7, 41.9], [6.38, 3.69, 40.52], [0.57, 0.98, 39.75], [3.77, 1.01, 39.61], [1.31, 3.66, 38.07], [4.51, 3.68, 37.93], [6.56, 0.91, 37.0], [2.58, 1.01, 35.94], [0.55, 3.72, 34.91], [5.18, 3.72, 34.92], [7.79, 1.07, 33.2], [4.67, 0.82, 33.74], [2.69, 3.78, 32.08], [2.25, 6.36, 54.63], [0.66, 9.03, 53.83], [5.49, 9.04, 54.0], [7.65, 6.36, 52.26], [4.49, 6.37, 52.26], [2.55, 9.05, 51.41], [6.44, 9.02, 50.01], [0.57, 6.33, 49.23], [3.77, 6.36, 49.09], [1.31, 9.01, 47.55], [4.51, 9.03, 47.41], [6.61, 6.33, 46.64], [2.65, 6.33, 45.27], [0.55, 9.03, 44.49], [5.27, 9.01, 44.35], [7.73, 6.36, 42.81], [4.53, 6.34, 42.67], [2.43, 9.05, 41.9], [6.38, 9.04, 40.52], [0.57, 6.33, 39.75], [3.77, 6.36, 39.61], [1.31, 9.01, 38.07], [4.51, 9.03, 37.93], [6.53, 6.27, 37.15], [2.24, 6.4, 35.54], [0.66, 9.26, 35.06], [5.52, 8.74, 34.72], [6.78, 5.23, 31.98], [4.26, 6.32, 33.31], [2.53, 8.96, 32.39]], "largest_force_eV_per_A": 0.04}, "notes_on_the_results": {"warnings": ["InS's bare levels, and so the dipole, are those of its partly filled plane, and may be far from a real surface's. So may the line-up, where the crystals hardly bond.", "The joined cell has rearranged, moving an atom of Sr in Sr₂Si by 2.0 Å, and another search could end elsewhere.", "The crystals have begun to react or mix, and the values include that. These atoms have lost at least half of their shortest bonds to their own crystal, and are bonded to the other: 1 S of InS (from In to Si)."]}, "run_times": ["structure search with the learned potential PET-MAD and D3 (140 atoms): 219 s on 16 vCPUs (Intel Xeon).", "r²SCAN+rVV10 potentials and edges of a bulk crystal in our DFT code, 2 runs (8 to 12 atoms): 6 to 10 s each on 16 vCPUs (AMD EPYC, Intel Xeon).", "HSE06 band edges of a bulk crystal in our DFT code, 2 runs (8 to 12 atoms): 8 to 10 s each on 16 vCPUs (AMD EPYC).", "r²SCAN+rVV10 relaxation of a slab in our DFT code, 3 runs (60 to 140 atoms): 75 to 555 s each on 16 vCPUs (Intel Xeon).", "r²SCAN+rVV10 single point of a slab in our DFT code, 3 runs (60 to 140 atoms): 38 to 399 s each on 16 vCPUs (AMD EPYC, Intel Xeon)."]}